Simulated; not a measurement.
{"property": "structure and energy of a dislocation's core", "host": "ZnS", "host_structure": "zinc-blende", "dislocation": "90° Shockley partial", "burgers_vector": "1/6⟨112⟩, 2.20 Å long", "line": "⟨110⟩", "glide_plane": "{111}", "form": "glide set, unreconstructed", "series": "The 90° Shockley partial by host and by form, and the dislocations of ZnS.", "cell": "A periodic cell of 288 atoms, 7.6 Å long along the line, has two straight dislocations of opposite sign, joined by a ribbon of intrinsic stacking fault. Each lies 18 Å from the nearest other, and the cell was strained to cancel its mean stress, except along the line. The two cores are chemically unlike, and can carry opposite charges, which shifts each one's electrostatic potential.", "method": "Plane-wave PAW DFT, at 0 K, with no vibrations or spin–orbit coupling. Every run has a cutoff of 330 eV (the middle of its fade, and below the program's default for many elements) and Gaussian smearing of 0.01 eV. r²SCAN relaxed the structures, at its own lattice. The values in HSE06 and a dielectric-dependent r²SCAN hybrid (18.4% exact exchange, which is 1/ε∞ in r²SCAN) are single points on those. Each supercell's energy follows the DFT code's search for lower electronic states, magnetic ones included. Forces are under 0.005 eV/Å on a 1×1×2 k-mesh that is shifted by a quarter step. The final energies and bands are on Γ-centred meshes, of 1×1×6 in r²SCAN, and 1×1×4 in HSE06 and the dielectric-dependent r²SCAN hybrid.", "search": "Classical potentials, fitted to other crystals of this sort or to this one, relaxed 708 starts from elasticity, some after heating. DFT relaxed 3 of their low or well-known forms. The learned potential PET-MAD then relaxed 320 random leaps from the lowest, and DFT relaxed 3 of its other forms. Any that then split widely, glided or reacted with its partner is left out, though it may be lower. Only neutral, stoichiometric cells of this period were tried.", "definition": "Energies are for each Å of one dislocation, as the mean of the two. The excess is over the same atoms in the perfect crystal, and depends on this cell. The core's energy is that less the array's anisotropic elastic energy and the fault's, such that a lone dipole of width d along x has 2 E_core + 2 K ln(d/b) + γd. So it depends on the choice of b as the core's radius. The excess volume is the cell's over the crystal's for the same atoms, at the crystal's length along the line. Forms are compared by the core's energy, with r²SCAN's elastic and fault energies in every method.", "known_errors": "This kind of calculation missed its check against measurements. Only 4 of 11 HSE06 level depths were within a factor of 1.5 (median error 61%), and those of partials in CdTe, ZnSe and GaN, which charge each other in these cells, were 680–850% too deep. r²SCAN matched 9 of 11 imaged forms, no better than guessing, missing AlN's edge and GaN's mixed core. Two spacings in CdTe were 1% and 11% too wide. Energies and bond lengths are unchecked. For the lowest forms of 12 partials and Lomer dislocations, a cell with 1.8 times the atoms changed the core's energy by 0.005 eV/Å (2%) on average, and the array's HSE06 gap by 0.05 eV (5%). Split and metallic cores can change several times as much. In 19 random cases, twice as many leaps from another seed found a lower form twice, by up to 0.015 eV/Å (4%), and once missed the first search's, by 0.07 eV/Å (12%). In 58 tests of r²SCAN, PBEsol and RPBE on small cells, these settings gave forces within 0.5% of those at 600 eV with the default cores.", "excess_energy_eV_per_ang": {"r²SCAN": 0.595, "HSE06": 0.597, "dielectric-dependent r²SCAN hybrid": 0.616}, "in_r²SCAN": {"core_energy_eV_per_ang": 0.335, "elastic_energy_eV_per_ang": 0.253, "prefactor_K_eV_per_ang": 0.125, "fault_energy_mJ_per_m2": 12, "excess_volume_ang3_per_ang": 1.5, "crystal": {"lattice_ang": {"a": 5.39}, "stiffness_GPa": {"C11": 107, "C12": 64, "C44": 50}}}, "forms": {"energy_over_r²SCAN's_lowest_form_eV_per_ang": {"S core: glide set, unreconstructed; Zn core: another bonding, which relaxed from the start 'glide set, with the double-period reconstruction', split or spread over 7 Å": {"r²SCAN": 0.0, "HSE06": 0.0, "dielectric-dependent r²SCAN hybrid": 0.0}, "glide set, unreconstructed": {"r²SCAN": 0.006, "HSE06": 0.007, "dielectric-dependent r²SCAN hybrid": 0.006}}, "agreement": "No method puts another form more than 0.005 eV/Å below r²SCAN's lowest.", "starts_that_gave_no_form_of_their_own": {"glide set, with the single-period reconstruction": "It became like the form: glide set, unreconstructed."}}, "Kohn_Sham_levels": {"about": "In eV above the perfect crystal's valence edge, as the potential at the atoms farthest from the cores places it, and at the mesh's k-points. They include the shifts from the array's strain and its fault. Where has_gap is false, bands overlap or are partly filled. bands has up to four filled and four empty ones that reach into the gap (in a magnetic cell each is one spin's), each as its lowest and highest level, its filling, and at its end nearest mid-gap its shares within 2.3 bonds of the S core and the Zn core (where an even spread gives 0.12).", "r²SCAN": {"crystal's_gap": 2.71, "highest_filled_level": 1.62, "lowest_empty_level": 2.12, "has_gap": true}, "HSE06": {"crystal's_gap": 3.38, "highest_filled_level": 1.72, "lowest_empty_level": 2.74, "has_gap": true, "bands": [[0.77, 0.91, 1.0, 0.97, 0.0], [0.79, 0.92, 1.0, 0.97, 0.0], [1.16, 1.52, 1.0, 0.97, 0.0], [1.52, 1.72, 1.0, 0.95, 0.0], [2.74, 3.2, 0.0, 0.01, 0.73], [3.17, 3.22, 0.0, 0.0, 0.91], [3.25, 3.92, 0.0, 0.0, 0.85], [3.28, 3.92, 0.0, 0.0, 0.89]]}, "dielectric-dependent r²SCAN hybrid": {"crystal's_gap": 3.95, "highest_filled_level": 1.76, "lowest_empty_level": 3.25, "has_gap": true}}, "structure_in_r²SCAN": {"about": "z is along the line, and y normal to {111}. The atoms nearest to a core are given as element, x, y and z in Å from its middle, and Löwdin charge in e (less the cell's mean). Atoms count as bonded within 1.2 times the crystal's bond, and like ones that share no unlike neighbour within 1.22 times their covalent radii's sum and 1.4 bonds (1.5 if both lack a neighbour). A core is named after the element of most of its oddly bonded atoms.", "cell_ang": [[18.64, -18.77, 0.0], [20.93, 18.77, 0.0], [0.0, 0.0, 7.62]], "S core": {"period_ang": 3.81, "in_7.62_ang_of_line": {"rings_of_3_4_5_or_7_atoms": {}, "atoms_without_their_four_usual_neighbours": {"S bonded to 3 Zn": 4}}, "shortest_and_longest_bonds_ang": {"Zn–S": [2.23, 2.48]}, "least_and_greatest_bond_angle_deg": [98, 120], "least_and_greatest_Voronoi_volume_percent_over_the_crystal's": [-3.2, 7.9], "atoms": ["S -1.09 -0.19 5.72 -1.17", "S -1.09 -0.19 1.91 -1.17", "S 1.70 -0.19 7.62 -1.18", "S 1.70 -0.19 3.81 -1.18", "Zn -1.98 0.56 3.81 1.19", "Zn -1.98 0.56 7.62 1.19", "Zn 2.59 0.55 5.72 1.20", "Zn 2.59 0.55 1.90 1.20", "Zn -1.30 -2.42 5.72 1.20", "Zn -1.30 -2.42 1.90 1.20", "Zn 1.85 -2.43 7.62 1.20", "Zn 1.85 -2.43 3.81 1.20", "S -1.47 2.96 3.81 -1.18", "S -1.47 2.96 7.62 -1.18", "S -0.30 -3.32 7.62 -1.21", "S -0.30 -3.32 3.81 -1.21", "S 2.08 2.94 1.91 -1.19", "S 2.08 2.94 5.72 -1.19", "Zn 0.85 3.53 7.62 1.20", "Zn 0.85 3.53 3.81 1.20", "S -4.32 -0.11 3.81 -1.19", "S -4.32 -0.11 7.62 -1.19", "S 2.92 -3.30 1.90 -1.20", "S 2.92 -3.30 5.72 -1.20"]}, "Zn core": {"period_ang": 3.81, "in_7.62_ang_of_line": {"rings_of_3_4_5_or_7_atoms": {}, "atoms_without_their_four_usual_neighbours": {"Zn bonded to 3 S": 4}}, "shortest_and_longest_bonds_ang": {"Zn–S": [2.22, 2.54]}, "least_and_greatest_bond_angle_deg": [90, 121], "least_and_greatest_Voronoi_volume_percent_over_the_crystal's": [-3.8, 13.2], "electron's_potential_energy_around_it_over_the_far_atoms'_eV": -0.6, "atoms": ["Zn 1.45 0.20 5.72 1.17", "Zn 1.46 0.20 1.90 1.17", "Zn -1.93 0.24 3.81 1.17", "Zn -1.93 0.24 7.62 1.17", "S 1.86 -0.91 3.81 -1.19", "S 1.86 -0.91 7.62 -1.19", "S -2.31 -0.89 5.72 -1.19", "S -2.31 -0.89 1.90 -1.19", "S 1.34 2.42 5.72 -1.19", "S 1.34 2.42 1.90 -1.19", "S -1.83 2.45 3.81 -1.20", "S -1.83 2.46 7.62 -1.20", "Zn 0.34 3.26 7.62 1.21", "Zn 0.34 3.26 3.81 1.21", "Zn 1.50 -3.33 7.62 1.20", "Zn 1.50 -3.33 3.81 1.20", "Zn -2.00 -3.32 5.72 1.19", "Zn -2.00 -3.32 1.90 1.19", "S -0.78 -3.94 7.62 -1.19", "S -0.78 -3.94 3.81 -1.19", "Zn 4.26 -0.08 7.62 1.18", "Zn 4.26 -0.08 3.81 1.18", "Zn -2.94 3.25 5.72 1.20", "Zn -2.94 3.25 1.90 1.20"]}}, "run_times": ["r²SCAN relaxations of a clean dipole's atoms and cell, in the DFT code, 5 runs (288 atoms): 672 to 1,053 s each on 16 vCPUs (AMD EPYC).", "r²SCAN single point of a clean dipole, with a search for lower electronic states, in the DFT code (288 atoms): 27 s on one H200.", "HSE06 single point of a clean dipole, with a search for lower electronic states, in the DFT code (288 atoms): 44 s on one H200.", "dielectric-dependent r²SCAN hybrid single point of a clean dipole, with a search for lower electronic states, in the DFT code (288 atoms): 67 s on one H100.", "r²SCAN relaxations of the stacking fault alone, in the DFT code (12 atoms): 56 s on 8 vCPUs (AMD EPYC).", "a search for other forms of the cores, with the learned potential PET-MAD, 2 runs (288 atoms): 654 to 743 s each on 16 vCPUs (AMD EPYC).", "r²SCAN single point of the perfect supercell, with a search for lower electronic states, in the DFT code (288 atoms): 19 s on one H100.", "HSE06 single point of the perfect supercell, with a search for lower electronic states, in the DFT code (288 atoms): 36 s on one H200.", "dielectric-dependent r²SCAN hybrid single point of the perfect supercell, with a search for lower electronic states, in the DFT code (288 atoms): 47 s on one H200."]}